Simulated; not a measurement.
{"series": "Reactions with GeH4 in the gas: exchange of ligands, by its Ge–H, at a precursor's CH2CHCH2", "what_changes": "the precursor, which may be a fragment of one or the product of its earlier exchanges, and may never have been made", "about": "These values are gathered from the members' own records, and the series may have further members that aren't given here. A pair of members is compared in the methods that have both. The methods disagree on it if two put it in opposite orders, each by more than any stated margin, and it's otherwise too close to tell if one is within that margin. Signs are counted likewise. A percentage is null where the mean size is within the margin. Agreement between methods doesn't show that they're right.", "quantities": [{"quantity": "the reaction's enthalpy at 298 K, in kJ/mol", "methods_and_checks": ["Single points in def2-TZVPD in PySCF, on ωB97X-D3(BJ) structures (or in a few cases ωB97X-V's) that the learned potential OrbMol-v2 proposed, with harmonic thermal terms. Each is one reaction of free molecules in the gas, which was listed by rule, and the pair may react faster in another way. Against measurements on small molecules, ωB97M-V missed three of our five marks. Its reaction enthalpies are off by 7 kJ/mol on average (8%) in 27 cases with no transition metal, which passed, and by 20 (24%) in 14 with one, which missed. Its 16 rates of abstraction are off threefold on average, which passed. Its 12 other rates are off twentyfold, and their changes between like cases by 106%, which missed. The worst are its only two of transition metals: Ti(NMe2)4 with NH3 is ten million times too slow, for no known reason, and Fe(CO)4 with H2, which changes spin, 20,000 times too fast. Its 20 activation energies are off by 7 kJ/mol (42%), which missed. In that order CCSD(T), which lacks that Ti case, is off by 6%, 16%, elevenfold, eightfold and 21%. Four more cases have no calculated rate. Nearly all the rates are of silanes and germanes, and none is of Mo, W, Ru, Rh or Ir, nor of an exchange between centres, a silylation, an addition to an oxo or a transfer of O."], "members": [{"member": "Mo(CH2CHCH2)Cp(CO)2 + GeH4 → MoHCp(CO)2 + GeH3CH2CHCH2 (Cp is cyclopentadienyl, C5H5)", "ωB97M-V": 156.5, "PW6B95-D3(BJ)": 162.2, "PBE0-D3(BJ)": 164.1, "r²SCAN-D4": 166.3}, {"member": "Ni(CH2CHCH2)2 + GeH4 → NiH(CH2CHCH2) + GeH3CH2CHCH2", "note": "Its own record has doubts.", "ωB97M-V": 145.3, "PW6B95-D3(BJ)": 154.2, "PBE0-D3(BJ)": 153.6, "r²SCAN-D4": 174.2}, {"member": "Ni(CH2CHCH2)Cp + GeH4 → NiHCp + GeH3CH2CHCH2 (Cp is cyclopentadienyl, C5H5) (NiHCp as a triplet)", "note": "Its own record has doubts.", "ωB97M-V": 105.1, "PW6B95-D3(BJ)": 110.4, "PBE0-D3(BJ)": 105.5, "r²SCAN-D4": 152.7}, {"member": "Pt(CH2CHCH2)2 + GeH4 → PtH(CH2CHCH2) + GeH3CH2CHCH2", "ωB97M-V": 118.3, "PW6B95-D3(BJ)": 119.2, "PBE0-D3(BJ)": 121.6, "r²SCAN-D4": 123.4}, {"member": "Rh(CH2CHCH2)(CO)2 + GeH4 → RhH(CO)2 + GeH3CH2CHCH2", "ωB97M-V": 123.4, "PW6B95-D3(BJ)": 127.2, "PBE0-D3(BJ)": 127.8, "r²SCAN-D4": 141.5}, {"member": "Rh(CH2CHCH2)3 + GeH4 → RhH(CH2CHCH2)2 + GeH3CH2CHCH2", "note": "Its own record has doubts.", "ωB97M-V": 36.3, "PW6B95-D3(BJ)": 38.3, "PBE0-D3(BJ)": 34.0, "r²SCAN-D4": 40.8}], "agreement": {"margin": 4.0, "all methods": {"on_each_member's_sign": {"agree": 6, "disagree": 0}, "on_each_pair's_order": {"agree": 12, "disagree": 3}}, "PW6B95-D3(BJ) against ωB97M-V": {"on_each_member's_sign": {"agree": 6, "disagree": 0}, "on_each_pair's_order": {"agree": 15, "disagree": 0}, "mean_difference": 4.43, "mean_absolute_difference_as_percent_of_the_mean_size": 3.9, "mean_absolute_difference_in_changes_between_members_as_percent_of_their_mean_size": 7.2}, "PBE0-D3(BJ) against ωB97M-V": {"on_each_member's_sign": {"agree": 6, "disagree": 0}, "on_each_pair's_order": {"agree": 15, "disagree": 0}, "mean_difference": 3.62, "mean_absolute_difference_as_percent_of_the_mean_size": 3.8, "mean_absolute_difference_in_changes_between_members_as_percent_of_their_mean_size": 10.4}, "r²SCAN-D4 against ωB97M-V": {"on_each_member's_sign": {"agree": 6, "disagree": 0}, "on_each_pair's_order": {"agree": 12, "disagree": 3}, "mean_difference": 19.0, "mean_absolute_difference_as_percent_of_the_mean_size": 16.6, "mean_absolute_difference_in_changes_between_members_as_percent_of_their_mean_size": 40.6}}}, {"quantity": "the enthalpy of the fastest path's highest saddle over the free reactants at 298 K, in kJ/mol", "methods_and_checks": ["Single points in def2-TZVPD in PySCF, on ωB97X-D3(BJ) structures (or in a few cases ωB97X-V's) that the learned potential OrbMol-v2 proposed, with harmonic thermal terms. Each is one reaction of free molecules in the gas, which was listed by rule, and the pair may react faster in another way. Against measurements on small molecules, ωB97M-V missed three of our five marks. Its reaction enthalpies are off by 7 kJ/mol on average (8%) in 27 cases with no transition metal, which passed, and by 20 (24%) in 14 with one, which missed. Its 16 rates of abstraction are off threefold on average, which passed. Its 12 other rates are off twentyfold, and their changes between like cases by 106%, which missed. The worst are its only two of transition metals: Ti(NMe2)4 with NH3 is ten million times too slow, for no known reason, and Fe(CO)4 with H2, which changes spin, 20,000 times too fast. Its 20 activation energies are off by 7 kJ/mol (42%), which missed. In that order CCSD(T), which lacks that Ti case, is off by 6%, 16%, elevenfold, eightfold and 21%. Four more cases have no calculated rate. Nearly all the rates are of silanes and germanes, and none is of Mo, W, Ru, Rh or Ir, nor of an exchange between centres, a silylation, an addition to an oxo or a transfer of O."], "members": [{"member": "Mo(CH2CHCH2)Cp(CO)2 + GeH4 → MoHCp(CO)2 + GeH3CH2CHCH2 (Cp is cyclopentadienyl, C5H5)", "ωB97M-V": 158.7, "PW6B95-D3(BJ)": 159.0, "PBE0-D3(BJ)": 159.9, "r²SCAN-D4": 165.7}, {"member": "Ni(CH2CHCH2)2 + GeH4 → NiH(CH2CHCH2) + GeH3CH2CHCH2", "note": "Its own record has doubts.", "ωB97M-V": 77.9, "PW6B95-D3(BJ)": 82.9, "PBE0-D3(BJ)": 73.4, "r²SCAN-D4": 62.8}, {"member": "Pt(CH2CHCH2)2 + GeH4 → PtH(CH2CHCH2) + GeH3CH2CHCH2", "ωB97M-V": 76.4, "PW6B95-D3(BJ)": 79.7, "PBE0-D3(BJ)": 70.1, "r²SCAN-D4": 68.2}, {"member": "Rh(CH2CHCH2)(CO)2 + GeH4 → RhH(CO)2 + GeH3CH2CHCH2", "ωB97M-V": 62.7, "PW6B95-D3(BJ)": 67.4, "PBE0-D3(BJ)": 57.3, "r²SCAN-D4": 55.3}, {"member": "Rh(CH2CHCH2)3 + GeH4 → RhH(CH2CHCH2)2 + GeH3CH2CHCH2", "note": "Its own record has doubts.", "ωB97M-V": 92.4, "PW6B95-D3(BJ)": 91.6, "PBE0-D3(BJ)": 81.6, "r²SCAN-D4": 83.0}], "agreement": {"margin": 4.0, "all methods": {"on_each_member's_sign": {"agree": 5, "disagree": 0}, "on_each_pair's_order": {"agree": 9, "disagree": 0, "too_close_to_tell": 1}}, "PW6B95-D3(BJ) against ωB97M-V": {"on_each_member's_sign": {"agree": 5, "disagree": 0}, "on_each_pair's_order": {"agree": 9, "disagree": 0, "too_close_to_tell": 1}, "mean_difference": 2.5, "mean_absolute_difference_as_percent_of_the_mean_size": 3.0, "mean_absolute_difference_in_changes_between_members_as_percent_of_their_mean_size": 7.7}, "PBE0-D3(BJ) against ωB97M-V": {"on_each_member's_sign": {"agree": 5, "disagree": 0}, "on_each_pair's_order": {"agree": 9, "disagree": 0, "too_close_to_tell": 1}, "mean_difference": -5.16, "mean_absolute_difference_as_percent_of_the_mean_size": 6.0, "mean_absolute_difference_in_changes_between_members_as_percent_of_their_mean_size": 12.4}, "r²SCAN-D4 against ωB97M-V": {"on_each_member's_sign": {"agree": 5, "disagree": 0}, "on_each_pair's_order": {"agree": 9, "disagree": 0, "too_close_to_tell": 1}, "mean_difference": -6.62, "mean_absolute_difference_as_percent_of_the_mean_size": 10.1, "mean_absolute_difference_in_changes_between_members_as_percent_of_their_mean_size": 22.2}}}]}